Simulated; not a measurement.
{"material": "Cmcm NiB(010) on I-42d AgGaS₂(101)", "family": "metals on semiconductors and insulators", "design": {"substrate": "AgGaS2", "film": "NiB", "fit": 1}, "method": "One abrupt interface between two stoichiometric slabs in vacuum, at 0 K, with the film strained to the substrate. Indices are on the axes of each space group's standard setting. Each crystal was relaxed beforehand in r²SCAN+rVV10 in VASP. The learned potential PET-MAD ranked its faces and endings, and with D3 chose the arrangement, and but for magnetic metals and some other magnets set the film's thinning and inner displacements and each slab's far face, which DFT holds as they are. r²SCAN+rVV10 in our DFT code (PAW, 480 eV, dipole correction) relaxed up to 6 Å on each side of the interface, and the same atoms of each slab alone, for up to three pairs of endings. The values are those of the pair with the highest work of separation less the cost of its two cuts, which is the potential's less what the bare slabs gain in DFT. Band edges are those of the unstrained bulk crystals in HSE06, plus any spin–orbit shift from r²SCAN in VASP, lined up by the atoms' potentials in each slab's middle, and followed to the interface along any field there.", "check_against_measurements": {"summary": "The barriers were compared with published measurements on 249 pairs, whatever face was measured and with a pair's two barriers related by its measured gap, and were 0.45 eV off for electrons and 0.53 for holes (root mean square), with the largest misses on wide gaps. Their differences between two substrates under one metal beat predicting none, though for electrons only narrowly without the gaps of over 5 eV, but those between two metals on one substrate didn't: they were 0.44 eV off against 0.38, though 70% of those measured at 0.2 eV or more had the right sign. The works were compared with those of 62 pairs, mostly from liquid drops on ceramics or glass and then raised by 28% (the median by which the solid metals' calculated surface energies exceed their liquids' measured surface tensions), and were 0.76 J/m² too high on average, most of all on nitrides, SiC and diamond, and their differences were worse than predicting none (1.04 against 0.54 J/m²). The dipole is unchecked. Where two metals' barriers were calculated to differ by 0.65 eV or more, the measured difference was typically a third of that, so a ranking of metals is the calculation's, and may not hold in real contacts. The 25 electron barriers that were calculated at 0.6 eV or less, with 1.5 eV or more for holes, were 0.5 eV too low on average. About a fifth of the library was added after this comparison: most of its magnets, ordered alloys and semimetals, every crystal of over 24 atoms, and those with Pr, Nd or a noble gas. Eleven electron barriers with those metals, seven of them Cr's, were then 0.77 eV off, or 0.43 without Cr on BN, which was 2.2 eV too low. Three more were stopped unfinished.", "properties": {"electron barrier": {"bar": "missed, with an error in a change of substrate of 0.63 eV, against a bar of 0.40 and 1.31 for predicting no change", "least_change_taken_as_resolved": "0.65 eV"}, "hole barrier": {"bar": "missed, with an error in a change of substrate of 0.80 eV, against a bar of 0.40 and 1.71 for predicting no change", "least_change_taken_as_resolved": "0.8 eV"}}, "failed": {"a barrier's change between two metals on one substrate": "an error of 0.44 eV, against a bar of 0.40 and 0.38 for predicting no change", "work of separation": "an error in a change of 1.04 J/m², against a bar of 0.45 and 0.54 for predicting no change"}}, "known_limit": "Against measurements of liquid metals on crystals with a gap, this method's works of separation did worse than predicting no change. They are those of ideal, clean faces, and can be many times the measured ones, above all on diamond, SiC and nitrides. Our DFT code often warns that a k-mesh, which is shifted off Γ, lacks the crystal's symmetry. For 107 bulk crystals with that warning, the HSE06 gaps were within 0.1 eV of VASP's. Its effect on the slabs is untested.", "warnings": ["Nothing tests how far the two crystals would react in time, or whether this interface could be grown. Other faces, endings or oxygen contents can give very different values."], "substrate": {"formula": "AgGaS2", "space_group": "I-42d", "lattice_lengths_A": [5.735, 5.735, 10.313], "face": "(101)", "cells_in_the_ending": 1, "outer_planes_before_relaxing": "Ag, S at 0.6 Å, Ag at 1.3 Å, S at 2.1 Å", "on_the_relaxed_bare_face": "each element's outermost atom lies at a depth of 0.0 Å for S, 0.4 Å for Ag and 2.0 Å for Ga", "hse06_gap_eV": 2.27, "r2scan_rvv10_gap_without_spin_orbit_coupling_eV": 1.56, "spin_orbit_coupling_included": true, "bare_ionisation_energy_eV": 6.22, "bare_electron_affinity_eV": 3.95}, "film": {"formula": "NiB", "space_group": "Cmcm", "lattice_lengths_A": [2.908, 7.304, 2.959], "face": "(010)", "cells_in_the_ending": 1, "outer_planes_before_relaxing": "Ni, B at 0.6 Å, B at 1.6 Å, Ni at 2.1 Å", "on_the_relaxed_bare_face": "each element's outermost atom lies at a depth of 0.0 Å for Ni and 0.4 Å for B", "note": "The lattice lengths are the unstrained crystal's, and the bare levels the strained film's.", "bare_work_function_eV": 5.18}, "fit": "4 cells of NiB(010) on 1 of AgGaS₂(101), with [100] along [010], in 33.8 Å² and 88 atoms; the film is strained by −0.3% and −1.4% in the plane and +0.9% along its normal", "values": {"electron_barrier_eV": 1.34, "hole_barrier_eV": 0.93, "work_of_separation_J_per_m2": 1.28, "shortest_distance_across_A": 2.26, "interface_dipole_eV": -0.11}, "standard_errors": {}, "definitions": {"electron_barrier_eV": "The substrate's conduction edge less the Fermi level.", "hole_barrier_eV": "The Fermi level less the substrate's valence edge.", "work_of_separation_J_per_m2": "The energy to part the interface into two relaxed slabs, with the film still strained.", "shortest_distance_across_A": "The shortest distance between an atom of the substrate and one of the film.", "interface_dipole_eV": "How far joining raises the film's levels against the substrate's, from where a common vacuum level puts them."}, "search": ["the learned potential PET-MAD, with D3's dispersion, relaxed 32 placings of 2 pairs of endings, and has a work of separation of 1.35 J/m² for this one", "AgGaS₂ ends, before relaxing and in one cell of its face, in Ag, S at 0.6 Å, Ag at 1.3 Å, S at 2.1 Å", "NiB ends, before relaxing and in one cell of its face, in Ni, B at 0.6 Å, B at 1.6 Å, Ni at 2.1 Å"], "other_endings": ["in the same DFT with AgGaS₂ ending in S, Ga at 0.4 Å, S at 1.1 Å, Ga at 1.7 Å, which ranks 0.18 J/m² behind: electron barrier 1.11 eV, hole barrier 1.16 eV, dipole −0.23 eV and work of separation 1.10 J/m², with a bare ionisation energy of 6.57 eV for AgGaS₂ and Ni–S nearest across (its joined cell's furthest atom, of S, moved 0.59 Å)"], "bonding": "shortest distance across 2.26 Å (Ni–S, the film's atom first); contacts within 1.17 times their covalent radii and 0.7 Å of both atoms' shortest: Ni–S 3.0 per nm² at 2.26 Å, B–Ag 5.9 per nm² at 2.28–2.48 Å, Ni–Ag 20.7 per nm² at 2.59–3.03 Å", "structure": {"cell_A": [[5.735, 0.0, 0.0], [2.867, 5.9, 0.0], [0.0, 0.0, 48.0]], "symbols": "S Ga S Ga S Ag S Ag S Ga S Ga S Ag S Ag S Ga S Ga S Ag S Ag S Ga S Ga S Ag S Ag S Ga S Ga S Ag S Ag Ni B B Ni Ni B B Ni Ni B B Ni Ni B B Ni Ni B B Ni Ni B B Ni Ni B B Ni Ni B B Ni Ni B B Ni Ni B B Ni Ni B B Ni Ni B B Ni", "substrate_atoms": 40, "positions_from_the_learned_potential_A": [[4.38, 3.41, 6.56], [5.39, 5.06, 7.57], [1.59, 1.16, 7.35], [2.87, 2.86, 8.12], [7.29, 4.71, 8.68], [5.86, 0.82, 9.39], [4.06, 2.48, 10.06], [5.73, 4.29, 10.66], [1.43, 0.33, 11.51], [2.87, 2.05, 11.95], [7.39, 3.87, 12.57], [2.87, 5.69, 13.2], [4.3, 1.51, 13.64], [5.73, 3.44, 14.45], [4.08, 5.26, 15.08], [2.87, 1.19, 15.71], [7.17, 3.12, 16.52], [2.87, 4.83, 16.96], [4.52, 0.76, 17.58], [5.73, 2.58, 18.21], [4.3, 4.3, 18.65], [2.87, 0.33, 19.46], [1.22, 2.15, 20.09], [2.87, 3.97, 20.72], [4.3, 0.0, 21.53], [5.73, 1.72, 21.97], [4.52, 3.54, 22.6], [5.73, 5.37, 23.22], [1.43, 1.18, 23.66], [2.87, 3.11, 24.48], [6.95, 4.94, 25.1], [5.93, 0.67, 25.82], [4.4, 2.63, 26.41], [5.77, 4.38, 26.97], [1.66, 0.21, 27.81], [2.97, 2.09, 28.11], [7.45, 3.95, 28.49], [3.3, 5.7, 30.17], [4.35, 1.57, 29.79], [5.99, 3.35, 30.36], [1.6, 3.08, 41.44], [3.04, 1.6, 41.02], [3.04, 3.08, 39.98], [4.47, 1.6, 39.37], [3.03, 3.08, 37.88], [4.47, 1.6, 37.31], [4.47, 3.08, 36.3], [3.04, 1.6, 35.74], [1.59, 3.07, 34.25], [3.03, 1.61, 33.66], [3.01, 3.09, 32.64], [4.31, 1.61, 32.05], [4.47, 3.08, 41.44], [5.9, 1.6, 41.02], [5.9, 3.08, 39.98], [1.6, 1.6, 39.37], [5.9, 3.08, 37.88], [1.6, 1.6, 37.31], [1.6, 3.08, 36.31], [5.9, 1.6, 35.73], [4.48, 3.06, 34.21], [5.87, 1.6, 33.57], [5.92, 3.08, 32.62], [1.64, 1.58, 32.17], [4.47, 0.13, 41.44], [3.04, 4.55, 41.02], [0.17, 0.13, 39.98], [4.47, 4.55, 39.37], [0.17, 0.13, 37.88], [4.47, 4.55, 37.31], [1.6, 0.13, 36.31], [3.03, 4.55, 35.74], [4.48, 0.15, 34.22], [3.04, 4.56, 33.66], [0.18, 0.13, 32.57], [4.48, 4.58, 32.21], [1.6, 0.13, 41.44], [5.9, 4.55, 41.02], [3.04, 0.13, 39.98], [7.33, 4.55, 39.37], [3.03, 0.13, 37.88], [7.34, 4.55, 37.31], [4.47, 0.13, 36.3], [5.91, 4.56, 35.74], [1.59, 0.13, 34.26], [5.92, 4.56, 33.65], [3.03, 0.12, 32.64], [7.38, 4.56, 32.18]], "relaxed_positions_A": [[4.38, 3.41, 6.56], [5.39, 5.06, 7.57], [1.59, 1.16, 7.35], [2.87, 2.86, 8.12], [7.29, 4.71, 8.68], [5.86, 0.82, 9.39], [4.06, 2.48, 10.06], [5.73, 4.29, 10.66], [1.43, 0.33, 11.51], [2.87, 2.05, 11.95], [7.39, 3.87, 12.57], [2.87, 5.69, 13.2], [4.3, 1.51, 13.64], [5.73, 3.44, 14.45], [4.08, 5.26, 15.08], [2.87, 1.19, 15.71], [7.17, 3.12, 16.52], [2.87, 4.83, 16.96], [4.52, 0.76, 17.58], [5.73, 2.58, 18.21], [4.3, 4.3, 18.65], [2.87, 0.33, 19.46], [1.22, 2.15, 20.09], [2.87, 3.97, 20.72], [4.3, 0.0, 21.53], [5.73, 1.72, 21.97], [4.52, 3.54, 22.6], [5.73, 5.37, 23.22], [1.43, 1.18, 23.66], [2.87, 3.11, 24.48], [6.95, 4.94, 25.1], [5.95, 0.65, 25.82], [4.4, 2.61, 26.41], [5.77, 4.36, 26.96], [1.66, 0.19, 27.82], [2.96, 2.06, 28.1], [7.44, 3.93, 28.48], [3.26, 5.62, 30.15], [4.37, 1.58, 29.78], [5.98, 3.39, 30.37], [1.61, 3.09, 41.48], [3.04, 1.61, 41.06], [3.04, 3.09, 40.02], [4.47, 1.61, 39.41], [3.04, 3.09, 37.91], [4.47, 1.61, 37.35], [4.47, 3.08, 36.33], [3.04, 1.61, 35.75], [1.6, 3.09, 34.27], [3.03, 1.61, 33.67], [3.02, 3.09, 32.67], [4.32, 1.62, 32.04], [4.47, 3.09, 41.48], [5.91, 1.61, 41.06], [5.91, 3.09, 40.02], [1.6, 1.61, 39.41], [5.9, 3.09, 37.91], [1.61, 1.61, 37.35], [1.6, 3.08, 36.34], [5.9, 1.61, 35.75], [4.48, 3.08, 34.24], [5.88, 1.6, 33.57], [5.91, 3.09, 32.63], [1.65, 1.58, 32.18], [4.47, 0.14, 41.48], [3.04, 4.56, 41.06], [0.17, 0.14, 40.02], [4.47, 4.56, 39.41], [0.17, 0.14, 37.91], [4.47, 4.56, 37.35], [1.6, 0.14, 36.34], [3.04, 4.56, 35.76], [4.48, 0.15, 34.24], [3.04, 4.57, 33.68], [0.18, 0.13, 32.58], [4.47, 4.58, 32.22], [1.61, 0.14, 41.48], [5.91, 4.56, 41.06], [3.04, 0.14, 40.02], [7.34, 4.56, 39.41], [3.04, 0.14, 37.91], [7.34, 4.56, 37.35], [4.48, 0.14, 36.33], [5.91, 4.57, 35.76], [1.6, 0.14, 34.27], [5.92, 4.56, 33.67], [3.03, 0.13, 32.66], [7.38, 4.57, 32.2]], "largest_force_eV_per_A": 0.015}, "run_times": ["structure search with the learned potential PET-MAD and D3 (88 atoms): 141 s on 16 vCPUs (Intel Xeon).", "r²SCAN+rVV10 potentials and edges of a bulk crystal in our DFT code (8 atoms): 6 s on 16 vCPUs (AMD EPYC).", "HSE06 band edges of a bulk crystal in our DFT code (8 atoms): 11 s on 16 vCPUs (AMD EPYC).", "r²SCAN+rVV10 relaxation of a slab in our DFT code, 5 runs (40 to 88 atoms): 42 to 260 s each on 16 vCPUs (AMD EPYC).", "r²SCAN+rVV10 single point of a slab in our DFT code, 5 runs (40 to 88 atoms): 31 to 238 s each on 16 vCPUs (AMD EPYC)."]}